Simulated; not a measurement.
{"material": "Pm-3m ZrRu(110) on P3₁21 Se(10-10)", "family": "metals on semiconductors and insulators", "design": {"substrate": "Se", "film": "ZrRu", "fit": 1}, "method": "One abrupt interface between two stoichiometric slabs in vacuum, at 0 K, with the film strained to the substrate. Indices are on the axes of each space group's standard setting. Each crystal was relaxed beforehand in r²SCAN+rVV10 in VASP. The learned potential PET-MAD ranked its faces and endings, and with D3 chose the arrangement, and but for magnetic metals and some other magnets set the film's thinning and inner displacements and each slab's far face, which DFT holds as they are. r²SCAN+rVV10 in our DFT code (PAW, 480 eV, dipole correction) relaxed up to 6 Å on each side of the interface, and the same atoms of each slab alone, for up to three pairs of endings. The values are those of the pair with the highest work of separation less the cost of its two cuts, which is the potential's less what the bare slabs gain in DFT. Band edges are those of the unstrained bulk crystals in HSE06, plus any spin–orbit shift from r²SCAN in VASP, lined up by the atoms' potentials in each slab's middle, and followed to the interface along any field there.", "check_against_measurements": {"summary": "The barriers were compared with published measurements on 249 pairs, whatever face was measured and with a pair's two barriers related by its measured gap, and were 0.45 eV off for electrons and 0.53 for holes (root mean square), with the largest misses on wide gaps. Their differences between two substrates under one metal beat predicting none, though for electrons only narrowly without the gaps of over 5 eV, but those between two metals on one substrate didn't: they were 0.44 eV off against 0.38, though 70% of those measured at 0.2 eV or more had the right sign. The works were compared with those of 62 pairs, mostly from liquid drops on ceramics or glass and then raised by 28% (the median by which the solid metals' calculated surface energies exceed their liquids' measured surface tensions), and were 0.76 J/m² too high on average, most of all on nitrides, SiC and diamond, and their differences were worse than predicting none (1.04 against 0.54 J/m²). The dipole is unchecked. Where two metals' barriers were calculated to differ by 0.65 eV or more, the measured difference was typically a third of that, so a ranking of metals is the calculation's, and may not hold in real contacts. The 25 electron barriers that were calculated at 0.6 eV or less, with 1.5 eV or more for holes, were 0.5 eV too low on average. About a fifth of the library was added after this comparison: most of its magnets, ordered alloys and semimetals, every crystal of over 24 atoms, and those with Pr, Nd or a noble gas. Eleven electron barriers with those metals, seven of them Cr's, were then 0.77 eV off, or 0.43 without Cr on BN, which was 2.2 eV too low. Three more were stopped unfinished.", "properties": {"electron barrier": {"bar": "missed, with an error in a change of substrate of 0.63 eV, against a bar of 0.40 and 1.31 for predicting no change", "least_change_taken_as_resolved": "0.65 eV"}, "hole barrier": {"bar": "missed, with an error in a change of substrate of 0.80 eV, against a bar of 0.40 and 1.71 for predicting no change", "least_change_taken_as_resolved": "0.8 eV"}}, "failed": {"a barrier's change between two metals on one substrate": "an error of 0.44 eV, against a bar of 0.40 and 0.38 for predicting no change", "work of separation": "an error in a change of 1.04 J/m², against a bar of 0.45 and 0.54 for predicting no change"}}, "known_limit": "Against measurements of liquid metals on crystals with a gap, this method's works of separation did worse than predicting no change. They are those of ideal, clean faces, and can be many times the measured ones, above all on diamond, SiC and nitrides.", "warnings": ["Nothing tests how far the two crystals would react in time, or whether this interface could be grown. Other faces, endings or oxygen contents can give very different values."], "caution": "Some of these results are doubtful; see the notes after them.", "substrate": {"formula": "Se", "space_group": "P3_121", "lattice_lengths_A": [4.312, 4.312, 5.031], "face": "(10-10)", "cells_in_the_ending": 1, "outer_planes_before_relaxing": "Se, Se at 0.9 Å, Se at 1.7 Å", "hse06_gap_eV": 1.57, "r2scan_rvv10_gap_without_spin_orbit_coupling_eV": 1.09, "spin_orbit_coupling_included": true, "bare_ionisation_energy_eV": 5.42, "bare_electron_affinity_eV": 3.85}, "film": {"formula": "ZrRu", "space_group": "Pm-3m", "lattice_lengths_A": [3.254, 3.254, 3.254], "face": "(110)", "cells_in_the_ending": 1, "outer_planes_before_relaxing": "ZrRu, ZrRu at 2.3 Å", "on_the_relaxed_bare_face": "each element's outermost atom lies at a depth of 0.0 Å for Zr and 0.2 Å for Ru", "note": "The lattice lengths are the unstrained crystal's, and the bare levels the strained film's.", "bare_work_function_eV": 4.24}, "fit": "7 cells of ZrRu(110) on 5 of Se(10-10), with [2-21] along [2-423], in 108.5 Å² and 160 atoms; the film is strained by +3.0% and +0.5% in the plane and −1.9% along its normal", "values": {"electron_barrier_eV": 0.88, "hole_barrier_eV": 0.69, "work_of_separation_J_per_m2": 3.14, "shortest_distance_across_A": 2.36, "interface_dipole_eV": -0.49}, "standard_errors": {}, "definitions": {"electron_barrier_eV": "The substrate's conduction edge less the Fermi level.", "hole_barrier_eV": "The Fermi level less the substrate's valence edge.", "work_of_separation_J_per_m2": "The energy to part the interface into two relaxed slabs, with the film still strained.", "shortest_distance_across_A": "The shortest distance between an atom of the substrate and one of the film.", "interface_dipole_eV": "How far joining raises the film's levels against the substrate's, from where a common vacuum level puts them."}, "search": ["the learned potential PET-MAD, with D3's dispersion, relaxed 32 placings, and has a work of separation of 3.28 J/m² for this one", "Se ends, before relaxing and in one cell of its face, in Se, Se at 0.9 Å, Se at 1.7 Å", "ZrRu ends, before relaxing and in one cell of its face, in ZrRu, ZrRu at 2.3 Å"], "other_endings": [], "bonding": "shortest distance across 2.36 Å (Ru–Se, the film's atom first); contacts within 1.17 times their covalent radii and 0.7 Å of both atoms' shortest: Ru–Se 10.1 per nm² at 2.36–2.60 Å, Zr–Se 19.4 per nm² at 2.57–3.08 Å", "structure": {"cell_A": [[-8.624, 5.031, 0.0], [-4.312, -10.062, 0.0], [0.0, 0.0, 44.8]], "symbols": "Se Se Se Se Se Se Se Se Se Se Se Se Se Se Se Se Se Se Se Se Se Se Se Se Se Se Se Se Se Se Se Se Se Se Se Se Se Se Se Se Se Se Se Se Se Se Se Se Se Se Se Se Se Se Se Se Se Se Se Se Se Se Se Se Se Se Se Se Se Se Se Se Se Se Se Se Se Se Se Se Se Se Se Se Se Se Se Se Se Se Zr Ru Zr Ru Zr Ru Zr Ru Zr Ru Zr Ru Zr Ru Zr Ru Zr Ru Zr Ru Zr Ru Zr Ru Zr Ru Zr Ru Zr Ru Zr Ru Zr Ru Zr Ru Zr Ru Zr Ru Zr Ru Zr Ru Zr Ru Zr Ru Zr Ru Zr Ru Zr Ru Zr Ru Zr Ru Zr Ru Zr Ru Zr Ru Zr Ru Zr Ru Zr Ru", "substrate_atoms": 90, "positions_from_the_learned_potential_A": [[-6.02, -5.14, 6.54], [-7.44, -3.43, 7.32], [-6.0, -1.77, 8.23], [-8.17, -5.04, 10.42], [-5.29, -3.35, 11.26], [-8.13, -1.68, 12.11], [-5.98, -5.03, 14.14], [-7.45, -3.35, 15.0], [-5.98, -1.68, 15.85], [-8.13, -5.03, 17.88], [-5.29, -3.35, 18.73], [-8.13, -1.68, 19.58], [-5.98, -5.03, 21.61], [-7.51, -3.31, 22.63], [-6.02, -1.49, 23.42], [-8.09, -4.28, 24.59], [-5.9, -3.46, 27.3], [-7.56, -1.35, 27.14], [-6.02, -0.11, 6.54], [-7.44, 1.6, 7.32], [-6.0, 3.26, 8.23], [-8.17, -0.01, 10.42], [-5.29, 1.68, 11.26], [-8.13, 3.35, 12.11], [-5.98, -0.0, 14.14], [-7.45, 1.68, 15.0], [-5.98, 3.35, 15.85], [-8.13, -0.0, 17.88], [-5.29, 1.68, 18.73], [-8.13, 3.35, 19.58], [-5.98, -0.0, 21.61], [-7.41, 1.73, 22.5], [-5.98, 3.41, 23.34], [-9.49, 0.14, 27.13], [-6.54, 2.1, 26.95], [-8.4, 4.2, 27.29], [-10.33, -0.11, 6.54], [-3.13, -3.43, 7.32], [-1.69, -1.77, 8.23], [-3.86, -5.04, 10.42], [-9.61, 1.68, 11.26], [-3.82, -1.68, 12.11], [-10.29, -0.0, 14.14], [-3.14, -3.35, 15.0], [-1.66, -1.68, 15.85], [-3.82, -5.03, 17.88], [-9.61, 1.68, 18.73], [-3.82, -1.68, 19.58], [-10.29, -0.0, 21.61], [-3.22, -3.29, 22.62], [-1.63, -1.56, 23.38], [-3.82, -4.27, 24.57], [-2.46, -2.83, 27.28], [-4.34, -0.74, 27.0], [-1.71, -0.11, 6.54], [-3.13, 1.6, 7.32], [-6.0, -6.8, 8.23], [-3.86, -0.01, 10.42], [-5.29, -8.39, 11.26], [-8.13, -6.71, 12.11], [-1.66, -0.0, 14.14], [-3.14, 1.68, 15.0], [-5.98, -6.71, 15.85], [-3.82, -0.0, 17.88], [-5.29, -8.39, 18.73], [-8.13, -6.71, 19.58], [-1.66, -0.0, 21.61], [-3.05, 1.73, 22.48], [-5.89, -6.62, 23.28], [-5.01, 0.95, 25.45], [-2.21, 1.27, 27.1], [-8.37, -5.75, 27.25], [-10.33, -5.14, 6.54], [-11.75, -3.43, 7.32], [-10.32, -1.77, 8.23], [-12.48, -5.04, 10.42], [-9.61, -3.35, 11.26], [-3.82, -6.71, 12.11], [-10.29, -5.03, 14.14], [-11.76, -3.35, 15.0], [-10.29, -1.68, 15.85], [-12.44, -5.03, 17.88], [-9.61, -3.35, 18.73], [-3.82, -6.71, 19.58], [-10.29, -5.03, 21.61], [-11.73, -3.36, 22.49], [-10.32, -1.6, 23.27], [-4.4, -8.05, 26.24], [-10.21, -3.44, 27.25], [-4.52, -5.81, 27.13], [-7.23, 0.47, 38.26], [-10.01, 1.18, 38.04], [-8.77, 2.26, 36.01], [-8.47, -0.62, 36.0], [-7.24, 0.46, 33.72], [-10.01, 1.18, 33.72], [-8.76, 2.3, 31.43], [-8.47, -0.61, 31.45], [-7.22, 0.5, 29.04], [-10.0, 1.19, 29.36], [-9.7, -1.69, 38.26], [-3.85, -6.01, 38.04], [-2.61, -4.92, 36.01], [-10.94, -2.77, 36.0], [-9.7, -1.69, 33.72], [-3.85, -6.0, 33.72], [-2.57, -4.92, 31.51], [-10.93, -2.77, 31.44], [-9.76, -1.67, 29.1], [-3.8, -6.02, 29.45], [-4.15, -3.12, 38.26], [-6.93, -2.41, 38.04], [-5.69, -1.33, 36.01], [-5.39, -4.21, 36.0], [-4.16, -3.13, 33.72], [-6.93, -2.41, 33.72], [-5.75, -1.33, 31.48], [-5.39, -4.22, 31.47], [-4.16, -3.16, 29.25], [-6.95, -2.41, 29.35], [-12.16, -3.84, 38.26], [-6.31, -8.16, 38.04], [-5.08, -7.08, 36.01], [-0.46, 0.1, 36.0], [-12.17, -3.85, 33.72], [-6.32, -8.16, 33.72], [-5.05, -7.1, 31.5], [-0.48, 0.11, 31.42], [-12.28, -3.73, 28.84], [-6.37, -8.18, 29.43], [-6.62, -5.28, 38.26], [-9.39, -4.57, 38.04], [-8.16, -3.49, 36.01], [-7.86, -6.37, 36.0], [-6.62, -5.29, 33.72], [-9.4, -4.57, 33.72], [-8.18, -3.53, 31.41], [-7.85, -6.39, 31.45], [-6.54, -5.41, 29.04], [-9.36, -4.6, 29.27], [-1.69, -0.97, 38.26], [-4.46, -0.26, 38.04], [-3.23, 0.83, 36.01], [-2.93, -2.05, 36.0], [-1.7, -0.97, 33.72], [-4.47, -0.25, 33.72], [-3.25, 0.82, 31.49], [-2.94, -2.03, 31.46], [-1.78, -0.89, 28.98], [-4.53, -0.26, 29.36], [-4.77, 2.62, 38.26], [-7.54, 3.34, 38.04], [-10.62, -5.64, 36.01], [-6.01, 1.54, 36.0], [-4.78, 2.62, 33.72], [-7.55, 3.34, 33.72], [-10.64, -5.62, 31.38], [-6.0, 1.52, 31.46], [-4.77, 2.54, 29.03], [-7.49, 3.28, 29.36]], "relaxed_positions_A": [[-6.02, -5.14, 6.54], [-7.44, -3.43, 7.32], [-6.0, -1.77, 8.23], [-8.17, -5.04, 10.42], [-5.29, -3.35, 11.26], [-8.13, -1.68, 12.11], [-5.98, -5.03, 14.14], [-7.45, -3.35, 15.0], [-5.98, -1.68, 15.85], [-8.13, -5.03, 17.88], [-5.29, -3.35, 18.73], [-8.13, -1.68, 19.58], [-5.98, -5.03, 21.61], [-7.56, -3.3, 22.66], [-5.97, -1.52, 23.38], [-8.12, -4.28, 24.6], [-5.95, -3.53, 27.29], [-7.61, -1.47, 27.13], [-6.02, -0.11, 6.54], [-7.44, 1.6, 7.32], [-6.0, 3.26, 8.23], [-8.17, -0.01, 10.42], [-5.29, 1.68, 11.26], [-8.13, 3.35, 12.11], [-5.98, 0.0, 14.14], [-7.45, 1.68, 15.0], [-5.98, 3.35, 15.85], [-8.13, 0.0, 17.88], [-5.29, 1.68, 18.73], [-8.13, 3.35, 19.58], [-5.98, 0.0, 21.61], [-7.41, 1.73, 22.51], [-5.96, 3.42, 23.36], [-9.58, -0.06, 27.12], [-6.93, 1.94, 27.0], [-8.54, 4.16, 27.22], [-10.33, -0.11, 6.54], [-3.13, -3.43, 7.32], [-1.69, -1.77, 8.23], [-3.86, -5.04, 10.42], [-9.61, 1.68, 11.26], [-3.82, -1.68, 12.11], [-10.29, 0.0, 14.14], [-3.14, -3.35, 15.0], [-1.66, -1.68, 15.85], [-3.82, -5.03, 17.88], [-9.61, 1.68, 18.73], [-3.82, -1.68, 19.58], [-10.29, 0.0, 21.61], [-3.29, -3.3, 22.63], [-1.62, -1.57, 23.35], [-3.8, -4.31, 24.56], [-2.51, -2.93, 27.28], [-4.33, -0.8, 27.09], [-1.71, -0.11, 6.54], [-3.13, 1.6, 7.32], [-6.0, -6.8, 8.23], [-3.86, -0.01, 10.42], [-5.29, -8.39, 11.26], [-8.13, -6.71, 12.11], [-1.66, 0.0, 14.14], [-3.14, 1.68, 15.0], [-5.98, -6.71, 15.85], [-3.82, 0.0, 17.88], [-5.29, -8.39, 18.73], [-8.13, -6.71, 19.58], [-1.66, 0.0, 21.61], [-3.09, 1.72, 22.51], [-5.91, -6.61, 23.28], [-4.74, 1.46, 26.19], [-2.1, 1.27, 27.1], [-8.45, -5.79, 27.25], [-10.33, -5.14, 6.54], [-11.75, -3.43, 7.32], [-10.32, -1.77, 8.23], [-12.48, -5.04, 10.42], [-9.61, -3.35, 11.26], [-3.82, -6.71, 12.11], [-10.29, -5.03, 14.14], [-11.76, -3.35, 15.0], [-10.29, -1.68, 15.85], [-12.44, -5.03, 17.88], [-9.61, -3.35, 18.73], [-3.82, -6.71, 19.58], [-10.29, -5.03, 21.61], [-11.77, -3.37, 22.43], [-10.35, -1.61, 23.24], [-4.33, -8.09, 26.14], [-10.24, -3.53, 27.24], [-4.58, -5.85, 27.14], [-7.29, 0.34, 38.26], [-10.06, 1.05, 38.04], [-8.83, 2.14, 36.01], [-8.53, -0.75, 36.0], [-7.3, 0.33, 33.71], [-10.07, 1.05, 33.71], [-8.83, 2.18, 31.39], [-8.53, -0.74, 31.48], [-7.29, 0.3, 29.11], [-10.05, 1.05, 29.34], [-9.75, -1.82, 38.26], [-3.9, -6.14, 38.04], [-2.67, -5.05, 36.01], [-10.99, -2.9, 36.0], [-9.76, -1.82, 33.71], [-3.91, -6.13, 33.71], [-2.64, -5.04, 31.49], [-11.0, -2.91, 31.48], [-9.83, -1.82, 29.12], [-3.84, -6.18, 29.43], [-4.21, -3.25, 38.26], [-6.98, -2.54, 38.04], [-5.75, -1.46, 36.01], [-5.45, -4.34, 36.0], [-4.22, -3.26, 33.71], [-6.99, -2.54, 33.71], [-5.8, -1.48, 31.5], [-5.46, -4.34, 31.49], [-4.22, -3.27, 29.21], [-7.03, -2.53, 29.37], [-12.22, -3.97, 38.26], [-6.37, -8.29, 38.04], [-5.14, -7.21, 36.01], [-0.52, -0.03, 36.0], [-12.23, -3.98, 33.71], [-6.37, -8.29, 33.71], [-5.11, -7.22, 31.49], [-0.55, -0.02, 31.43], [-12.31, -3.84, 28.81], [-6.43, -8.27, 29.4], [-6.67, -5.41, 38.26], [-9.45, -4.7, 38.04], [-8.22, -3.61, 36.01], [-7.91, -6.5, 36.0], [-6.68, -5.42, 33.71], [-9.45, -4.7, 33.71], [-8.24, -3.66, 31.42], [-7.9, -6.52, 31.46], [-6.62, -5.51, 29.03], [-9.43, -4.71, 29.3], [-1.75, -1.1, 38.26], [-4.52, -0.39, 38.04], [-3.29, 0.7, 36.01], [-2.98, -2.18, 36.0], [-1.75, -1.1, 33.71], [-4.53, -0.38, 33.71], [-3.31, 0.7, 31.51], [-2.98, -2.17, 31.47], [-1.88, -0.98, 28.95], [-4.64, -0.34, 29.43], [-4.83, 2.5, 38.26], [-7.6, 3.21, 38.04], [-10.68, -5.77, 36.01], [-6.06, 1.41, 36.0], [-4.83, 2.49, 33.71], [-7.61, 3.21, 33.71], [-10.71, -5.76, 31.36], [-6.06, 1.41, 31.48], [-4.81, 2.38, 28.98], [-7.51, 3.14, 29.23]], "largest_force_eV_per_A": 0.053}, "notes_on_the_results": {"warnings": ["The joined cell has rearranged, moving an atom of Se in Se by 2.3 Å, and another search could end elsewhere."]}, "run_times": ["structure search with the learned potential PET-MAD and D3 (160 atoms): 348 s on 16 vCPUs (AMD EPYC).", "r²SCAN+rVV10 potentials and edges of a bulk crystal in our DFT code (3 atoms): 14 s on 16 vCPUs (Intel Xeon).", "HSE06 band edges of a bulk crystal in our DFT code (3 atoms): 12 s on 16 vCPUs (AMD EPYC).", "r²SCAN+rVV10 relaxation of a slab in our DFT code, 3 runs (70 to 160 atoms): 99 to 1,582 s each on 16 vCPUs (AMD EPYC, Intel Xeon).", "r²SCAN+rVV10 single point of a slab in our DFT code (160 atoms): 389 s on 60 vCPUs (Intel Xeon).", "r²SCAN+rVV10 single point of a slab in our DFT code, 2 runs (70 to 90 atoms): 77 to 161 s each on 16 vCPUs (AMD EPYC, Intel Xeon)."]}